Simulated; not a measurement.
{"subject": "Diffusion of Cu along the (11-21)[1-100] symmetric tilt boundary of Ru (hcp)", "series": ["Solutes and the host's own atoms diffusing along the (11-21)[1-100] symmetric tilt boundary of Ru (hcp), in which the moving element changes", "Diffusion of Cu along grain boundaries of Ru (hcp), in which the boundary changes", "Diffusion of Cu along the (11-21)[1-100] symmetric tilt boundary of metals, in which the host changes"], "method": "Plane-wave PAW r²SCAN, at a cutoff of 450 eV, with no spin–orbit coupling, zero-point energy, tunnelling or entropy. The periodic cell has 160 sites and one defect, 9.4 Å from its images. Its size is fixed, as are the atoms at its second boundary, 12.9 Å away. The perfect crystal's cell has 96 sites, and meshes that are about as dense. A learned potential proposed the defect's forms and the hops between them, some of several atoms at once, within about 4.5 Å of the boundary. An optimiser of ours then relaxed on r²SCAN's forces the forms that might be lowest, and the forms and saddles of the lowest routes, aiming at 0.03 eV/Å, on 5 k-points and with a Gaussian smearing of 0.25 eV. Those runs had no spin. It passed by those of the host's hops that the potential, corrected by the case's DFT results, put about 0.3 eV or more under their route's top. Hops in which atoms pass from site to site in a ring round the cell were left out. Each relaxed hop was traced from end to end, in steps that move no atom by more than about 1 Å, so a short one may have no points but its ends and its top. No frequencies were calculated. Each energy is a single point on 29 k-points, with a search for lower electronic states, extrapolated from a smearing of 0.15 eV. There the program solves a few k-points and interpolates to the rest, and the search's trials take a coarser mesh. The other methods are such single points on r²SCAN's deciding structures, on 29 k-points, scaled to their own volume of Ru: PBEsol (360 eV, lengths × 0.9954) and RPBE (360 eV, lengths × 1.0116). Lengths, charges and moments are r²SCAN's. A route is a chain of hops that carries Cu on without end, at least partly along the named direction, and its migration barrier is its highest point over that defect's lowest form. A guest and its vacancy or extra atom travel together, within about half the cell's width, so routes on which they part are left out. Each activation energy counts from the lowest state in its own cell, so where the boundary binds the mover it can have a higher one than the crystal and still carry more. An activation energy adds the cost of forming that defect from the lowest state of Cu in the same cell, with the host's atoms taken from or given to the perfect crystal.", "known_errors": "In random cases without a gap, a second search, twice as hard and on another potential, changed the easiest direction's value by 0.03 eV on average (2% of the mean value), and by over 0.1 eV in 4 of 32, and the other direction's by 0.02 eV on average (1% of the mean value), and by over 0.1 eV in 3 of 32. In tests, mostly of metals' grain boundaries, a new search in a cell of about twice the area changed the easiest direction's value by 0.15 eV on average (8% of the mean value), and by over 0.1 eV in 7 of 12, and the other direction's by 0.13 eV on average (6% of the mean value), and by over 0.1 eV in 3 of 11. One ordered boundary or interface at 0 K isn't a real one, which is more disordered and has many routes.", "lab_check": "This sort missed its lab check, of activation energies in metals. Differences between guests in one metal were off by 0.41 eV, or 148% of their measured size. Differences between metals' self-diffusion were off by 0.50 eV, or 54% of their measured size. Most guests' measurements are of the triple product, which includes segregation, and were compared with the route's top over the guest in the perfect crystal. The median of three of our higher-energy boundaries stood for a polycrystal. Each was taken in its easiest direction, though a real polycrystal needs the harder ones too.", "clean_boundary": {"method": "r²SCAN", "crystal": "hcp", "disorientation_deg": 35.21, "energy_J_m2": 0.995, "excess_volume_A": 0.05, "work_of_separation_J_m2": 6.13, "roomiest_hole_radius_A": 1.89, "roomiest_hole_radius_in_the_bulk_A": 1.89, "repeat_in_coincidence_cells": 1, "found_by": "A search of 2,897 trials on interatomic potentials, ranked by the learned PET-MAD, varied the grains' slide, the boundary's number of atoms and its repeat, at the crystal's composition. r²SCAN relaxed the lowest candidates, and this is the lowest of those that ended soundly, or the simplest that ties with it."}, "in_the_perfect_crystal": [{"defect": "Cu on a site", "searched": {"PET-MAD": {"starts": 5, "forms": 1}, "r²SCAN": {"forms": 1}}, "forms": [{"form": "A", "Cu": {"neighbours_A": {"Ru": [2.65, 2.65, 2.65, 2.65, 2.65, 2.65, 2.71, 2.71, 2.71, 2.71, 2.71, 2.71]}, "next_atom_beyond_those_A": 3.78, "Voronoi_volume_A3": 13.6, "from_the_nearest_Ru_site_A": 0.0, "Bader_charge_e": 0.07}, "over_the_lowest_form_eV": {"r²SCAN": 0.0}}], "lowest_form_over_the_lowest_state_of_Cu_here_eV": {"r²SCAN": 0.0, "PBEsol": 0.0, "RPBE": 0.0}}, {"defect": "Cu in place of Ru, with one Ru vacancy", "searched": {"PET-MAD": {"starts": 40, "forms": 9, "paths": 29}, "r²SCAN": {"forms": 6, "paths": 2, "further_tops_looked_at": 2}}, "forms": [{"form": "A", "Cu": {"neighbours_A": {"Ru": [2.62, 2.62, 2.65, 2.67, 2.67, 2.67, 2.67, 2.7, 2.7, 2.72, 2.72]}, "next_atom_beyond_those_A": 3.76, "Voronoi_volume_A3": 14.6, "from_the_nearest_Ru_site_A": 0.03, "Bader_charge_e": 0.06}, "emptiest_Ru_site_before_it_was_emptied": {"neighbours_A": {"Ru": [2.64, 2.64, 2.64, 2.64, 2.64, 2.64, 2.7, 2.7, 2.7, 2.7, 2.7, 2.7]}, "next_atom_beyond_those_A": 3.78, "Voronoi_volume_A3": 13.5}, "nearest_atom_to_that_site_now_A": 2.61, "Cu_to_that_A": 2.62, "over_the_lowest_form_eV": {"r²SCAN": 0.0}}, {"form": "B", "Cu": {"neighbours_A": {"Ru": [2.64, 2.64, 2.64, 2.64, 2.65, 2.65, 2.69, 2.7, 2.71, 2.72, 2.76]}, "next_atom_beyond_those_A": 3.75, "Voronoi_volume_A3": 14.6, "from_the_nearest_Ru_site_A": 0.02, "Bader_charge_e": 0.05}, "emptiest_Ru_site_before_it_was_emptied": {"neighbours_A": {"Ru": [2.64, 2.64, 2.64, 2.64, 2.64, 2.64, 2.7, 2.7, 2.7, 2.7, 2.7, 2.7]}, "next_atom_beyond_those_A": 3.78, "Voronoi_volume_A3": 13.5}, "nearest_atom_to_that_site_now_A": 2.61, "Cu_to_that_A": 2.69, "over_the_lowest_form_eV": {"r²SCAN": 0.03}}], "lowest_form_over_the_lowest_state_of_Cu_here_eV": {"r²SCAN": 2.62, "PBEsol": 2.83, "RPBE": 2.45}, "main_hops": [{"hop": 1, "between_forms": ["A", "A"], "atoms_that_move_A": [["Cu", 2.59]], "Cu_at_the_top": {"neighbours_A": {"Ru": [2.42, 2.42, 2.42, 2.42]}, "next_atom_beyond_those_A": 2.97, "Voronoi_volume_A3": 17.1, "Bader_charge_e": 0.15}, "top_over_its_two_ends_eV": {"r²SCAN": [1.29, 1.29]}, "top_over_the_lowest_form_eV": {"r²SCAN": 1.29}}, {"hop": 2, "between_forms": ["A", "B"], "atoms_that_move_A": [["Ru", 2.6]], "Ru_at_the_top": {"neighbours_A": {"Ru": [2.42, 2.45, 2.46], "Cu": [2.48]}, "next_atom_beyond_those_A": 2.92, "Voronoi_volume_A3": 17.2, "Bader_charge_e": 0.05}, "top_over_its_two_ends_eV": {"r²SCAN": [2.12, 2.09]}, "top_over_the_lowest_form_eV": {"r²SCAN": 2.12}}], "lowest_route_in_any_direction": {"hops_in_a_repeat": 6, "repeat_A": 4.26, "highest_hop": 2, "migration_barrier_eV": {"r²SCAN": 2.12, "PBEsol": 2.18, "RPBE": 1.98}}}, {"defect": "Cu as an interstitial, or on a site beside an interstitial Ru atom", "not_calculated": "The learned potential put this defect's forms, and any routes that it found, over 1 eV above another's."}], "at_the_boundary": [{"defect": "Cu on a site", "searched": {"PET-MAD": {"starts": 23, "forms": 7}, "r²SCAN": {"forms": 3}}, "forms": [{"form": "A", "Cu": {"height_A": 0.71, "neighbours_A": {"Ru": [2.52, 2.56, 2.57, 2.62, 2.66, 2.66, 2.67, 2.67, 2.7, 2.79, 2.96, 3.11]}, "next_atom_beyond_those_A": 3.39, "Voronoi_volume_A3": 13.7, "from_the_nearest_Ru_site_A": 0.05, "Bader_charge_e": 0.06}, "over_the_lowest_form_eV": {"r²SCAN": 0.0}}, {"form": "B", "Cu": {"height_A": 1.37, "neighbours_A": {"Ru": [2.54, 2.57, 2.58, 2.63, 2.65, 2.66, 2.66, 2.68, 2.69, 2.72, 2.96, 3.16]}, "next_atom_beyond_those_A": 3.38, "Voronoi_volume_A3": 13.7, "from_the_nearest_Ru_site_A": 0.04, "Bader_charge_e": 0.07}, "over_the_lowest_form_eV": {"r²SCAN": 0.02}}, {"form": "C", "Cu": {"height_A": 0.0, "neighbours_A": {"Ru": [2.55, 2.55, 2.59, 2.59, 2.62, 2.62, 2.72, 2.72, 2.79, 2.8, 2.91, 2.91]}, "next_atom_beyond_those_A": 3.62, "Voronoi_volume_A3": 13.7, "from_the_nearest_Ru_site_A": 0.01, "Bader_charge_e": 0.05}, "over_the_lowest_form_eV": {"r²SCAN": 0.06}}], "lowest_form_over_the_lowest_state_of_Cu_here_eV": {"r²SCAN": 0.0, "PBEsol": 0.0, "RPBE": 0.0}}, {"defect": "Cu in place of Ru, with one Ru vacancy", "searched": {"PET-MAD": {"starts": 267, "forms": 242, "paths": 637}, "r²SCAN": {"forms": 22, "paths": 8, "further_tops_looked_at": 9}}, "forms": [{"form": "A", "Cu": {"height_A": 0.7, "neighbours_A": {"Ru": [2.5, 2.54, 2.59, 2.59, 2.64, 2.66, 2.66, 2.66, 2.68, 2.85, 2.99, 3.07]}, "next_atom_beyond_those_A": 3.4, "Voronoi_volume_A3": 13.6, "from_the_nearest_Ru_site_A": 0.05, "Bader_charge_e": 0.06}, "emptiest_Ru_site_before_it_was_emptied": {"height_A": 0.72, "neighbours_A": {"Ru": [2.52, 2.57, 2.61, 2.64, 2.65, 2.65, 2.66, 2.67, 2.7, 2.72, 2.99, 3.11]}, "next_atom_beyond_those_A": 3.41, "Voronoi_volume_A3": 13.7}, "nearest_atom_to_that_site_now_A": 2.34, "Cu_to_that_A": 4.63, "over_the_lowest_form_eV": {"r²SCAN": 0.0}}, {"form": "B", "Cu": {"height_A": 0.72, "neighbours_A": {"Ru": [2.5, 2.56, 2.57, 2.59, 2.65, 2.66, 2.68, 2.7, 2.72, 2.81, 2.98, 3.08]}, "next_atom_beyond_those_A": 3.43, "Voronoi_volume_A3": 13.7, "from_the_nearest_Ru_site_A": 0.05, "Bader_charge_e": 0.06}, "emptiest_Ru_site_before_it_was_emptied": {"height_A": 0.72, "neighbours_A": {"Ru": [2.52, 2.57, 2.61, 2.64, 2.65, 2.65, 2.66, 2.67, 2.7, 2.72, 2.99, 3.11]}, "next_atom_beyond_those_A": 3.41, "Voronoi_volume_A3": 13.7}, "nearest_atom_to_that_site_now_A": 2.36, "Cu_to_that_A": 4.71, "over_the_lowest_form_eV": {"r²SCAN": 0.06}}, {"form": "C", "Cu": {"height_A": 0.71, "neighbours_A": {"Ru": [2.52, 2.55, 2.58, 2.61, 2.64, 2.66, 2.67, 2.67, 2.69, 2.79, 2.99, 3.09]}, "next_atom_beyond_those_A": 3.41, "Voronoi_volume_A3": 13.6, "from_the_nearest_Ru_site_A": 0.02, "Bader_charge_e": 0.06}, "emptiest_Ru_site_before_it_was_emptied": {"height_A": 0.72, "neighbours_A": {"Ru": [2.52, 2.57, 2.61, 2.64, 2.65, 2.65, 2.66, 2.67, 2.7, 2.72, 2.99, 3.11]}, "next_atom_beyond_those_A": 3.41, "Voronoi_volume_A3": 13.7}, "nearest_atom_to_that_site_now_A": 2.34, "Cu_to_that_A": 4.71, "over_the_lowest_form_eV": {"r²SCAN": 0.07}}, {"form": "D", "Cu": {"height_A": 0.0, "neighbours_A": {"Ru": [2.5, 2.51, 2.56, 2.58, 2.62, 2.63, 2.69, 2.69, 2.76, 2.77, 2.98, 2.99]}, "next_atom_beyond_those_A": 3.63, "Voronoi_volume_A3": 13.5, "from_the_nearest_Ru_site_A": 0.02, "Bader_charge_e": 0.05}, "emptiest_Ru_site_before_it_was_emptied": {"height_A": 0.0, "neighbours_A": {"Ru": [2.58, 2.58, 2.61, 2.61, 2.65, 2.65, 2.71, 2.71, 2.78, 2.78, 2.85, 2.85]}, "next_atom_beyond_those_A": 3.63, "Voronoi_volume_A3": 13.7}, "nearest_atom_to_that_site_now_A": 2.39, "Cu_to_that_A": 4.68, "over_the_lowest_form_eV": {"r²SCAN": 0.16}}, {"form": "E", "Cu": {"height_A": 0.03, "neighbours_A": {"Ru": [2.55, 2.57, 2.57, 2.61, 2.65, 2.65, 2.7, 2.71, 2.76, 2.86, 2.9]}, "next_atom_beyond_those_A": 3.57, "Voronoi_volume_A3": 14.5, "from_the_nearest_Ru_site_A": 0.06, "Bader_charge_e": 0.03}, "emptiest_Ru_site_before_it_was_emptied": {"height_A": 0.72, "neighbours_A": {"Ru": [2.52, 2.57, 2.61, 2.64, 2.65, 2.65, 2.66, 2.67, 2.7, 2.72, 2.99, 3.11]}, "next_atom_beyond_those_A": 3.41, "Voronoi_volume_A3": 13.7}, "nearest_atom_to_that_site_now_A": 2.39, "Cu_to_that_A": 2.61, "over_the_lowest_form_eV": {"r²SCAN": 0.16}}, {"form": "F", "Cu": {"height_A": 0.02, "neighbours_A": {"Ru": [2.55, 2.55, 2.6, 2.61, 2.61, 2.62, 2.72, 2.72, 2.75, 2.78, 2.87, 2.92]}, "next_atom_beyond_those_A": 3.61, "Voronoi_volume_A3": 13.6, "from_the_nearest_Ru_site_A": 0.02, "Bader_charge_e": 0.04}, "emptiest_Ru_site_before_it_was_emptied": {"height_A": 0.72, "neighbours_A": {"Ru": [2.52, 2.57, 2.61, 2.64, 2.65, 2.65, 2.66, 2.67, 2.7, 2.72, 2.99, 3.11]}, "next_atom_beyond_those_A": 3.41, "Voronoi_volume_A3": 13.7}, "nearest_atom_to_that_site_now_A": 2.39, "Cu_to_that_A": 4.05, "over_the_lowest_form_eV": {"r²SCAN": 0.21}}, {"form": "G", "Cu": {"height_A": 0.68, "neighbours_A": {"Ru": [2.53, 2.55, 2.59, 2.62, 2.65, 2.66, 2.7, 2.72, 2.77, 2.91, 2.97]}, "next_atom_beyond_those_A": 3.41, "Voronoi_volume_A3": 14.7, "from_the_nearest_Ru_site_A": 0.07, "Bader_charge_e": 0.05}, "emptiest_Ru_site_before_it_was_emptied": {"height_A": 0.0, "neighbours_A": {"Ru": [2.58, 2.58, 2.61, 2.61, 2.65, 2.65, 2.71, 2.71, 2.78, 2.78, 2.85, 2.85]}, "next_atom_beyond_those_A": 3.63, "Voronoi_volume_A3": 13.7}, "nearest_atom_to_that_site_now_A": 2.46, "Cu_to_that_A": 2.63, "over_the_lowest_form_eV": {"r²SCAN": 0.29}}], "lowest_form_over_the_lowest_state_of_Cu_here_eV": {"r²SCAN": 1.79, "PBEsol": 1.99, "RPBE": 1.71}, "main_hops": [{"hop": 1, "between_forms": ["E", "G"], "atoms_that_move_A": [["Cu", 2.59]], "Cu_at_the_top": {"height_A": 0.3, "neighbours_A": {"Ru": [2.35, 2.45, 2.45, 2.49, 2.78, 2.89, 2.96, 3.02]}, "next_atom_beyond_those_A": 3.39, "Voronoi_volume_A3": 16.8, "Bader_charge_e": 0.12}, "top_over_its_two_ends_eV": {"r²SCAN": [1.09, 0.96]}, "top_over_the_lowest_form_eV": {"r²SCAN": 1.25}}, {"hop": 2, "between_forms": ["one that isn't listed", "F"], "atoms_that_move_A": [["Ru", 2.25]], "Ru_at_the_top": {"height_A": 0.02, "neighbours_A": {"Ru": [2.51, 2.53, 2.54, 2.67, 2.72, 2.92, 3.01, 3.05], "Cu": [2.92]}, "next_atom_beyond_those_A": 3.29, "Voronoi_volume_A3": 17.2, "Bader_charge_e": 0.1, "moment_muB": 0.68}, "top_over_the_lowest_form_eV": {"r²SCAN": 1.32}}, {"hop": 3, "between_forms": ["one that isn't listed", "G"], "atoms_that_move_A": [["Ru", 2.32]], "Ru_at_the_top": {"height_A": 0.67, "neighbours_A": {"Ru": [2.48, 2.53, 2.55, 2.75, 2.91, 2.94, 2.95], "Cu": [2.64]}, "next_atom_beyond_those_A": 3.14, "Voronoi_volume_A3": 17.2, "Bader_charge_e": 0.07}, "top_over_the_lowest_form_eV": {"r²SCAN": 1.39}}, {"hop": 4, "between_forms": ["D", "F"], "atoms_that_move_A": [["Ru", 2.42]], "Ru_at_the_top": {"height_A": 0.27, "neighbours_A": {"Ru": [2.38, 2.47, 2.53, 2.58, 2.75, 2.98, 3.0, 3.03]}, "next_atom_beyond_those_A": 3.25, "Voronoi_volume_A3": 16.9, "Bader_charge_e": 0.06}, "top_over_its_two_ends_eV": {"r²SCAN": [1.24, 1.19]}, "top_over_the_lowest_form_eV": {"r²SCAN": 1.39}}], "lowest_route_along_[1-100]": {"hops_in_a_repeat": 10, "repeat_A": {"[1-100]": 2.34, "[11-2-6]": 4.47}, "highest_hop": 4, "migration_barrier_eV": {"r²SCAN": 1.39, "PBEsol": 1.44, "RPBE": 1.27}}, "lowest_route_along_[11-2-6]": {"hops_in_a_repeat": 10, "repeat_A": {"[1-100]": 2.34, "[11-2-6]": 4.47}, "highest_hop": 4, "migration_barrier_eV": {"r²SCAN": 1.39, "PBEsol": 1.44, "RPBE": 1.27}}}, {"defect": "Cu as an interstitial, or on a site beside an interstitial Ru atom", "not_calculated": "The learned potential put this defect's forms, and any routes that it found, over 1 eV above another's."}], "result": {"in the perfect crystal": {"carried_in_r²SCAN_by": "Cu in place of Ru, with one Ru vacancy", "activation_energy_eV": {"r²SCAN": 4.74, "PBEsol": 5.02, "RPBE": 4.43}}, "along [1-100]": {"carried_in_r²SCAN_by": "Cu in place of Ru, with one Ru vacancy", "activation_energy_eV": {"r²SCAN": 3.19, "PBEsol": 3.43, "RPBE": 2.99}}, "along [11-2-6]": {"carried_in_r²SCAN_by": "Cu in place of Ru, with one Ru vacancy", "activation_energy_eV": {"r²SCAN": 3.19, "PBEsol": 3.43, "RPBE": 2.99}}, "easiest_top_over_the_lowest_state_in_the_perfect_crystal_eV": {"r²SCAN": 2.64, "PBEsol": 2.87, "RPBE": 2.49}, "easiest_direction_less_the_perfect_crystal_eV": {"r²SCAN": -1.56, "PBEsol": -1.59, "RPBE": -1.45}, "with_the_segregation_energy_counted": {"about": "That difference plus the segregation energy is the change in the activation energy of the flux of Cu, while it's dilute and in equilibrium with the perfect crystal. A strongly bound one soon fills its sites, and then gains less.", "easiest_direction_less_the_perfect_crystal_eV": {"r²SCAN": -2.1, "PBEsol": -2.15, "RPBE": -1.94}, "agreement": "The methods agree on the sign. In r²SCAN, PBEsol and RPBE that flux has a lower activation energy along the boundary. They span 0.21 eV, or 10% of the largest."}, "log10_rates": {"about": "The common logarithm of (kT/h) exp(−E/kT), per second, with that activation energy as E. The prefactor is assumed, and entropies and correlation are left out, so it may be off by a few powers of ten.", "at_100_C": {"easiest direction": {"r²SCAN": -30.2, "PBEsol": -33.4, "RPBE": -27.5, "spread": 5.9}, "perfect crystal": {"r²SCAN": -51.1, "PBEsol": -54.9, "RPBE": -46.9, "spread": 8.0}}, "at_400_C": {"easiest direction": {"r²SCAN": -10.7, "PBEsol": -12.5, "RPBE": -9.2, "spread": 3.3}, "perfect crystal": {"r²SCAN": -22.3, "PBEsol": -24.4, "RPBE": -20.0, "spread": 4.4}}}}, "structures": {"of": "Cu in place of Ru, with one Ru vacancy, at the boundary, relaxed in r²SCAN", "cell_A": [[9.3673, 0.0, 0.0], [-4.6836, 8.9433, 0.0], [0.0, 0.0, 25.8807]], "boundary_at_z_A": 12.94, "symbols": "Ru Ru Ru Ru Ru Ru Ru Ru Ru Ru Ru Ru Ru Ru Ru Ru Ru Ru Ru Ru Ru Ru Ru Ru Ru Ru Ru Ru Ru Ru Ru Ru Ru Ru Ru Ru Ru Ru Ru Ru Ru Ru Ru Ru Ru Ru Ru Ru Ru Ru Ru Ru Ru Ru Ru Ru Ru Ru Ru Ru Ru Ru Ru Ru Ru Ru Ru Ru Ru Ru Ru Ru Ru Ru Ru Ru Ru Ru Ru Ru Ru Ru Ru Ru Ru Ru Ru Ru Ru Ru Ru Ru Ru Ru Ru Ru Ru Ru Ru Ru Ru Ru Ru Ru Ru Ru Ru Ru Ru Ru Ru Ru Ru Ru Ru Ru Ru Ru Ru Ru Ru Ru Ru Ru Ru Ru Ru Ru Ru Ru Ru Ru Ru Ru Ru Ru Ru Ru Ru Ru Ru Ru Ru Ru Ru Ru Ru Ru Ru Ru Ru Ru Ru Ru Ru Ru Ru Ru Cu", "lowest_form_A": [[2.34, 2.52, 0.0], [1.03, 0.38, 0.72], [0.16, 2.82, 1.34], [3.35, 0.81, 1.94], [1.33, 0.81, 23.94], [-0.16, 2.82, 24.54], [3.65, 0.38, 25.16], [0.0, 6.99, 0.0], [-1.31, 4.85, 0.72], [-2.18, 7.29, 1.34], [1.01, 5.28, 1.94], [-1.01, 5.28, 23.94], [-2.5, 7.29, 24.54], [1.31, 4.85, 25.16], [7.02, 2.52, 0.0], [5.72, 0.38, 0.72], [4.84, 2.82, 1.34], [8.03, 0.81, 1.94], [6.02, 0.81, 23.94], [4.53, 2.82, 24.54], [8.33, 0.38, 25.16], [4.68, 6.99, 0.0], [3.38, 4.85, 0.72], [2.5, 7.29, 1.34], [5.69, 5.28, 1.94], [3.68, 5.28, 23.94], [2.18, 7.29, 24.54], [5.99, 4.85, 25.16], [2.49, 3.22, 2.61], [0.96, 1.2, 3.26], [0.18, 3.65, 3.89], [3.3, 1.61, 4.55], [2.51, 4.05, 5.2], [0.95, 2.02, 5.84], [2.5, -0.0, 6.49], [3.29, 2.43, 7.15], [0.16, 0.38, 7.77], [0.93, 2.83, 8.4], [2.49, 0.8, 9.08], [-1.41, 3.26, 9.71], [0.13, 1.22, 10.32], [0.94, 3.65, 10.95], [2.46, 1.7, 11.69], [0.04, 1.95, 12.88], [1.44, 4.07, 13.53], [2.22, 1.69, 14.3], [-0.93, 3.68, 14.84], [-0.13, 1.26, 15.53], [1.4, 3.28, 16.17], [2.18, 0.83, 16.82], [-0.94, 2.87, 17.44], [-0.16, 0.42, 18.11], [1.4, 2.45, 18.75], [2.18, 0.01, 19.4], [-0.95, 2.04, 20.04], [2.17, 4.07, 20.68], [1.39, 1.63, 21.33], [-0.18, 3.66, 21.99], [3.72, 1.2, 22.62], [2.19, 3.23, 23.27], [0.15, 7.7, 2.61], [-1.38, 5.67, 3.26], [-2.16, 8.12, 3.89], [0.95, 6.09, 4.55], [0.17, 8.53, 5.2], [-1.39, 6.5, 5.85], [0.16, 4.46, 6.47], [0.95, 6.89, 7.12], [-2.18, 4.87, 7.77], [-1.41, 7.3, 8.43], [0.15, 5.28, 9.05], [-3.75, 7.7, 9.73], [-2.2, 5.71, 10.37], [-1.35, 8.11, 11.04], [0.16, 6.11, 11.61], [-3.67, 8.57, 12.2], [-2.35, 6.44, 12.94], [-1.02, 8.57, 13.67], [-0.11, 6.11, 14.23], [-3.32, 8.14, 14.88], [-2.46, 5.71, 15.52], [-0.94, 7.75, 16.17], [-0.15, 5.3, 16.81], [-3.28, 7.32, 17.46], [-2.5, 4.89, 18.12], [-0.95, 6.92, 18.76], [-0.16, 4.48, 19.4], [-3.3, 6.51, 20.04], [-0.17, 8.54, 20.68], [-0.96, 6.1, 21.33], [-2.52, 8.13, 21.99], [1.38, 5.67, 22.63], [-0.15, 7.7, 23.27], [7.17, 3.22, 2.61], [5.64, 1.2, 3.26], [4.86, 3.65, 3.89], [7.98, 1.61, 4.55], [7.19, 4.06, 5.2], [5.63, 2.02, 5.84], [7.19, -0.01, 6.49], [7.97, 2.43, 7.14], [4.84, 0.38, 7.77], [5.62, 2.84, 8.4], [7.18, 0.8, 9.08], [3.29, 3.26, 9.72], [4.82, 1.22, 10.33], [5.59, 3.64, 10.98], [7.16, 1.67, 11.68], [4.65, 2.0, 12.88], [6.01, 4.09, 13.59], [6.88, 1.67, 14.29], [3.74, 3.7, 14.85], [4.56, 1.26, 15.53], [6.1, 3.28, 16.17], [6.86, 0.83, 16.82], [3.75, 2.87, 17.44], [4.52, 0.42, 18.11], [6.08, 2.45, 18.76], [6.86, 0.0, 19.4], [3.73, 2.04, 20.04], [6.86, 4.07, 20.68], [6.07, 1.63, 21.33], [4.5, 3.66, 21.99], [8.4, 1.2, 22.62], [6.87, 3.23, 23.27], [4.83, 7.7, 2.61], [3.3, 5.66, 3.26], [2.52, 8.12, 3.89], [5.64, 6.09, 4.55], [4.85, 8.52, 5.2], [3.29, 6.5, 5.85], [4.84, 4.46, 6.48], [5.63, 6.89, 7.12], [2.5, 4.87, 7.76], [3.28, 7.3, 8.43], [4.84, 5.26, 9.06], [0.96, 7.72, 9.71], [2.48, 5.68, 10.4], [3.32, 8.1, 11.03], [4.78, 6.04, 11.64], [1.01, 8.59, 12.22], [2.37, 6.44, 12.92], [3.67, 8.58, 13.67], [4.57, 6.13, 14.24], [1.36, 8.14, 14.87], [2.22, 5.71, 15.51], [3.74, 7.75, 16.17], [4.53, 5.3, 16.81], [1.4, 7.32, 17.46], [2.18, 4.89, 18.11], [3.74, 6.92, 18.76], [4.52, 4.48, 19.4], [1.39, 6.51, 20.04], [4.51, 8.54, 20.68], [3.73, 6.1, 21.33], [2.16, 8.13, 21.99], [6.06, 5.68, 22.63], [4.53, 7.7, 23.27], [-1.26, 4.09, 12.24]], "top_of_the_easiest_route_A": [[2.34, 2.52, 0.0], [1.03, 0.38, 0.72], [0.16, 2.82, 1.34], [3.35, 0.81, 1.94], [1.33, 0.81, 23.94], [-0.16, 2.82, 24.54], [3.65, 0.38, 25.16], [0.0, 6.99, 0.0], [-1.31, 4.85, 0.72], [-2.18, 7.29, 1.34], [1.01, 5.28, 1.94], [-1.01, 5.28, 23.94], [-2.5, 7.29, 24.54], [1.31, 4.85, 25.16], [7.02, 2.52, 0.0], [5.72, 0.38, 0.72], [4.84, 2.82, 1.34], [8.03, 0.81, 1.94], [6.02, 0.81, 23.94], [4.53, 2.82, 24.54], [8.33, 0.38, 25.16], [4.68, 6.99, 0.0], [3.38, 4.85, 0.72], [2.5, 7.29, 1.34], [5.69, 5.28, 1.94], [3.68, 5.28, 23.94], [2.18, 7.29, 24.54], [5.99, 4.85, 25.16], [2.5, 3.22, 2.61], [0.98, 1.18, 3.26], [0.2, 3.63, 3.89], [3.32, 1.59, 4.55], [2.54, 4.02, 5.2], [0.98, 1.98, 5.84], [2.54, -0.05, 6.47], [3.34, 2.38, 7.15], [0.21, 0.33, 7.79], [1.0, 2.78, 8.41], [2.56, 0.74, 9.04], [-1.3, 3.2, 9.71], [0.19, 1.14, 10.32], [1.01, 3.58, 10.97], [2.49, 1.4, 11.58], [-1.31, 4.02, 12.23], [1.39, 4.13, 13.51], [2.13, 1.71, 14.29], [-1.01, 3.72, 14.82], [-0.24, 1.31, 15.51], [1.32, 3.34, 16.17], [2.1, 0.89, 16.81], [-1.0, 2.91, 17.46], [-0.22, 0.47, 18.1], [1.35, 2.49, 18.76], [2.14, 0.05, 19.4], [-0.99, 2.08, 20.03], [2.14, 4.1, 20.68], [1.36, 1.66, 21.33], [-0.2, 3.68, 21.98], [3.7, 1.22, 22.62], [2.18, 3.24, 23.27], [0.16, 7.69, 2.61], [-1.36, 5.65, 3.25], [-2.15, 8.1, 3.89], [0.98, 6.06, 4.55], [0.2, 8.5, 5.2], [-1.36, 6.46, 5.84], [0.2, 4.42, 6.48], [0.99, 6.86, 7.13], [-2.14, 4.82, 7.76], [-1.35, 7.24, 8.4], [0.22, 5.23, 9.06], [-3.69, 7.63, 9.74], [-2.13, 5.64, 10.34], [-1.31, 8.03, 10.96], [0.2, 6.0, 11.66], [-3.69, 8.46, 12.3], [-2.25, 6.45, 12.89], [-1.07, 8.71, 13.54], [-0.17, 6.17, 14.28], [-3.35, 8.22, 14.91], [-2.49, 5.77, 15.55], [-1.02, 7.82, 16.16], [-0.21, 5.35, 16.8], [-3.33, 7.39, 17.47], [-2.55, 4.93, 18.12], [-0.99, 6.96, 18.76], [-0.2, 4.52, 19.4], [-3.33, 6.55, 20.04], [-0.2, 8.57, 20.68], [-0.98, 6.12, 21.33], [-2.54, 8.15, 21.98], [1.36, 5.69, 22.63], [-0.16, 7.71, 23.27], [7.18, 3.22, 2.61], [5.66, 1.18, 3.26], [4.88, 3.62, 3.9], [8.01, 1.59, 4.55], [7.22, 4.03, 5.19], [5.67, 1.99, 5.84], [7.23, -0.05, 6.48], [8.02, 2.38, 7.12], [4.89, 0.36, 7.79], [5.68, 2.79, 8.41], [7.24, 0.74, 9.06], [3.34, 3.18, 9.76], [4.88, 1.17, 10.38], [5.76, 3.6, 10.98], [7.28, 1.55, 11.59], [4.02, 2.88, 12.67], [5.99, 4.22, 13.66], [6.66, 1.72, 14.17], [3.64, 3.78, 14.94], [4.46, 1.33, 15.53], [6.03, 3.33, 16.16], [6.8, 0.89, 16.81], [3.69, 2.92, 17.46], [4.46, 0.47, 18.09], [6.03, 2.49, 18.76], [6.82, 0.05, 19.39], [3.7, 2.07, 20.04], [6.82, 4.1, 20.68], [6.05, 1.65, 21.33], [4.49, 3.68, 21.99], [8.39, 1.22, 22.63], [6.86, 3.24, 23.27], [4.84, 7.69, 2.61], [3.32, 5.65, 3.26], [2.54, 8.1, 3.9], [5.66, 6.06, 4.55], [4.88, 8.49, 5.19], [3.33, 6.46, 5.84], [4.89, 4.42, 6.49], [5.67, 6.86, 7.12], [2.55, 4.81, 7.77], [3.33, 7.24, 8.41], [4.89, 5.2, 9.08], [1.0, 7.66, 9.72], [2.52, 5.63, 10.37], [3.37, 8.02, 10.98], [4.8, 5.92, 11.7], [1.12, 8.57, 12.34], [2.44, 6.44, 12.86], [3.51, 8.68, 13.55], [4.5, 6.22, 14.3], [1.29, 8.23, 14.91], [2.17, 5.78, 15.53], [3.66, 7.82, 16.17], [4.49, 5.38, 16.83], [1.35, 7.38, 17.47], [2.13, 4.94, 18.11], [3.69, 6.97, 18.76], [4.48, 4.52, 19.4], [1.36, 6.55, 20.04], [4.48, 8.57, 20.68], [3.7, 6.12, 21.34], [2.14, 8.15, 21.98], [6.05, 5.69, 22.63], [4.52, 7.71, 23.27], [0.06, 1.95, 12.9]]}, "run_times": ["search for forms and paths on the learned potential PET-MAD, 15 runs (95 to 160 atoms): 2 to 3,589 s each on 8 vCPUs (AMD EPYC, Intel Xeon).", "search for forms and paths on the learned potential PET-MAD, 2 runs (159 to 161 atoms): 3,009 to 7,623 s each on 16 vCPUs (AMD EPYC).", "r²SCAN relaxations of forms, paths and saddles in the DFT code, 36 runs (159 to 160 atoms): 305 to 1,767 s each on 16 vCPUs (AMD EPYC, AMD EPYC 9755, Intel Xeon, Intel Xeon 6975P-C).", "r²SCAN single point, with a search for lower electronic states, in the DFT code, 3 runs (160 atoms): 57 to 60 s each on one H200.", "PBEsol stresses of the perfect crystal, for its lattice, in the DFT code (2 atoms): 13 s on 16 vCPUs (AMD EPYC).", "PBEsol single point, with a search for lower electronic states, in the DFT code, 3 runs (160 atoms): 27 to 29 s each on one H200.", "RPBE stresses of the perfect crystal, for its lattice, in the DFT code (2 atoms): 13 s on 16 vCPUs (AMD EPYC).", "RPBE single point, with a search for lower electronic states, in the DFT code, 2 runs (160 atoms): 27 s each on one H200.", "r²SCAN single point, with a search for lower electronic states, in the DFT code, 12 runs (159 to 160 atoms): 61 to 92 s each on one H100.", "PBEsol single point, with a search for lower electronic states, in the DFT code, 4 runs (159 atoms): 30 to 31 s each on one H100.", "RPBE single point, with a search for lower electronic states, in the DFT code, 5 runs (159 to 160 atoms): 29 to 45 s each on one H100.", "r²SCAN relaxations of forms, paths and saddles in the DFT code, 6 runs (95 to 96 atoms): 133 to 726 s each on 8 vCPUs (AMD EPYC).", "r²SCAN single point, with a search for lower electronic states, in the DFT code, 6 runs (95 to 96 atoms): 554 to 676 s each on 8 vCPUs (AMD EPYC).", "PBEsol single point, with a search for lower electronic states, in the DFT code, 5 runs (95 to 96 atoms): 238 to 297 s each on 8 vCPUs (AMD EPYC).", "RPBE single point, with a search for lower electronic states, in the DFT code, 5 runs (95 to 96 atoms): 251 to 352 s each on 8 vCPUs (AMD EPYC)."]}